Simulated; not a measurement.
{"material": "P4₂/nmc ZrO₂(001) on Pm-3m Ca₃BiN(100)", "family": "junctions of semiconductors and insulators", "design": {"substrate": "Ca3BiN", "film": "ZrO2 P4_2/nmc", "fit": 1}, "method": "One abrupt interface between two stoichiometric slabs in vacuum, at 0 K, with the film strained to the substrate. Indices are on the axes of each space group's standard setting. Each crystal was relaxed beforehand in r²SCAN+rVV10 in VASP. The learned potential PET-MAD ranked its faces and endings, and with D3 chose the arrangement, and but for magnetic metals and some other magnets set the film's thinning and inner displacements and each slab's far face, which DFT holds as they are. r²SCAN+rVV10 in our DFT code (PAW, 480 eV, dipole correction) relaxed up to 6 Å on each side of the interface, and the same atoms of each slab alone, for up to three pairs of endings. The values are those of the pair with the highest work of separation less the cost of its two cuts, which is the potential's less what the bare slabs gain in DFT. Band edges are those of the unstrained bulk crystals in HSE06, plus any spin–orbit shift, lined up by the atoms' potentials in each slab's middle, and followed to the interface along any field there. The spin–orbit shifts of Ca₃BiN are HSE06's own, on that build. They're how far the whole zone's edges move, against the mean potential, when the coupling is turned on. The spin–orbit shifts of ZrO₂ are from r²SCAN in VASP.", "check_against_measurements": {"summary": "The valence offsets were compared with published measurements on 103 pairs, whatever face was measured, and the conduction offsets on 40, many of them derived from measured gaps. They were 0.91 and 0.93 eV off (root mean square). Half of the valence offsets were within 0.38 eV, but 19 missed by over 1 eV, and the worst by 3.9 eV. Sorted afterwards, those with a face that is said to be made neutral by a partly filled plane, or with a warning of a field, did no better than predicting no change, and those with a gap of over 6 eV were about 1.2 eV off. The work and the dipole are unchecked. About a fifth of the library was added after this comparison: most of its magnets, ordered alloys and semimetals, every crystal of over 24 atoms, and those with Pr, Nd or a noble gas.", "properties": {"valence offset": {"bar": "missed, with a mean error in a change of 0.92 eV, against a bar of 0.35 and 1.76 for predicting no change", "least_change_taken_as_resolved": "0.95 eV"}, "conduction offset": {"bar": "missed, with a mean error in a change of 0.70 eV, against a bar of 0.35 and 1.42 for predicting no change", "least_change_taken_as_resolved": "0.95 eV"}}}, "warnings": ["Nothing tests how far the two crystals would react in time, or whether this interface could be grown. Other faces, endings or oxygen contents can give very different values."], "caution": "Some of these results are doubtful; see the notes after them.", "substrate": {"formula": "Ca3BiN", "space_group": "Pm-3m", "lattice_lengths_A": [4.877, 4.877, 4.877], "face": "(100)", "cells_in_the_ending": 2, "outer_planes_before_relaxing": "Ca₂N, Ca₂Bi₂ at 2.4 Å", "on_the_relaxed_bare_face": "each element's outermost atom lies at a depth of 0.0 Å for Ca, 0.1 Å for N and 2.3 Å for Bi", "hse06_gap_eV": 0.6, "r2scan_rvv10_gap_without_spin_orbit_coupling_eV": 0.7, "spin_orbit_coupling_included": true, "bare_ionisation_energy_eV": 2.08, "bare_electron_affinity_eV": 1.48}, "film": {"formula": "ZrO2", "space_group": "P4_2/nmc", "lattice_lengths_A": [3.596, 3.596, 5.201], "face": "(001)", "cells_in_the_ending": 1, "outer_planes_before_relaxing": "O, Zr at 1.0 Å, O at 2.1 Å, O at 2.6 Å", "on_the_relaxed_bare_face": "each element's outermost atom lies at a depth of 0.0 Å for O and 1.0 Å for Zr", "note": "The lattice lengths are the unstrained crystal's, and the bare levels the strained film's.", "hse06_gap_eV": 5.69, "r2scan_rvv10_gap_without_spin_orbit_coupling_eV": 4.58, "spin_orbit_coupling_included": true, "bare_ionisation_energy_eV": 9.02, "bare_electron_affinity_eV": 3.33}, "fit": "4 cells of ZrO₂(001) on 2 of Ca₃BiN(100), with [110] along [001], in 47.6 Å² and 134 atoms; the film is strained by −4.1% and −4.1% in the plane and +2.2% along its normal", "values": {"valence_offset_eV": -4.93, "conduction_offset_eV": 0.16, "work_of_separation_J_per_m2": 1.65, "shortest_distance_across_A": 2.01, "interface_dipole_eV": 2.01, "alignment": "straddling (type I), with the lower conduction edge in Ca₃BiN and the higher valence edge in Ca₃BiN"}, "standard_errors": {}, "definitions": {"valence_offset_eV": "The film's valence edge less the substrate's.", "conduction_offset_eV": "The film's conduction edge less the substrate's.", "work_of_separation_J_per_m2": "The energy to part the interface into two relaxed slabs, with the film still strained.", "shortest_distance_across_A": "The shortest distance between an atom of the substrate and one of the film.", "interface_dipole_eV": "How far joining raises the film's levels against the substrate's, from where a common vacuum level puts them."}, "search": ["the learned potential PET-MAD, with D3's dispersion, relaxed 32 placings of 2 pairs of endings, and has a work of separation of 1.79 J/m² for this one", "Ca₃BiN(100) is made neutral by a partly filled outer plane, and ends, before relaxing and in 2 cells of its face, in Ca₂N, Ca₂Bi₂ at 2.4 Å", "ZrO₂ ends, before relaxing and in one cell of its face, in O, Zr at 1.0 Å, O at 2.1 Å, O at 2.6 Å"], "other_endings": ["in the same DFT with Ca₃BiN ending in CaBi, Ca₄N₂ at 2.4 Å, which ranks 1.08 J/m² behind: valence offset −4.15 eV, conduction offset +0.93 eV, dipole +1.26 eV and work of separation 0.71 J/m², with a bare ionisation energy of 3.61 eV for Ca₃BiN and O–Ca nearest across (its joined cell's furthest atom, of O, moved 0.76 Å)"], "bonding": "shortest distance across 2.01 Å (Zr–N, the film's atom first); contacts within 1.17 times their covalent radii and 0.7 Å of both atoms' shortest: Zr–N 2.1 per nm² at 2.01 Å, O–Ca 8.4 per nm² at 2.25–2.58 Å", "structure": {"cell_A": [[0.0, 4.877, 0.0], [-9.754, 0.0, 0.0], [0.0, 0.0, 57.6]], "symbols": "Ca Ca N Ca Bi Ca Bi Ca Ca N Ca Ca N Ca Bi Ca Bi Ca Ca N Ca Ca N Ca Bi Ca Bi Ca Ca N Ca Ca N Ca Bi Ca Bi Ca Ca N Ca Ca N Ca Bi Ca Bi Ca Ca N O Zr O O Zr O O Zr O O Zr O O Zr O O Zr O O Zr O O Zr O O Zr O O Zr O O Zr O O Zr O O Zr O O Zr O O Zr O O Zr O O Zr O O Zr O O Zr O O Zr O O Zr O O Zr O O Zr O O Zr O O Zr O O Zr O O Zr O O Zr O", "substrate_atoms": 50, "positions_from_the_learned_potential_A": [[-0.31, 2.44, 6.73], [-2.96, 4.87, 6.66], [-2.41, 2.44, 6.73], [-2.73, 2.44, 9.03], [-9.69, 4.88, 8.9], [-7.14, 2.44, 9.17], [-4.94, 4.87, 9.22], [-0.03, 2.44, 11.41], [-2.43, 4.88, 11.47], [-2.43, 2.44, 11.53], [-4.86, 2.44, 11.58], [-7.33, 0.0, 11.51], [-7.33, 2.44, 11.47], [-2.44, 2.44, 13.93], [0.0, 0.0, 13.93], [-7.32, 2.44, 13.93], [-4.88, 0.0, 13.93], [0.0, 2.44, 16.37], [-2.44, 0.0, 16.37], [-2.44, 2.44, 16.37], [-4.88, 2.44, 16.37], [-7.32, 0.0, 16.37], [-7.32, 2.44, 16.37], [-2.44, 2.44, 18.8], [0.0, 0.0, 18.8], [-7.32, 2.44, 18.8], [-4.88, 0.0, 18.8], [0.0, 2.44, 21.24], [-2.44, 0.0, 21.24], [-2.44, 2.44, 21.24], [-4.88, 2.44, 21.24], [-7.32, 0.0, 21.24], [-7.32, 2.44, 21.24], [-2.44, 2.44, 23.68], [0.0, 0.0, 23.68], [-7.32, 2.44, 23.68], [-4.88, 0.0, 23.68], [-9.73, 2.44, 26.05], [-2.46, 0.0, 26.12], [-2.44, 2.44, 26.14], [-4.89, 2.43, 26.21], [-7.3, 0.0, 26.14], [-7.3, 2.44, 26.08], [-2.26, 2.44, 28.47], [-0.04, 0.01, 28.35], [-7.53, 2.46, 28.57], [-4.85, 4.83, 28.62], [-5.09, 2.19, 31.05], [-7.7, 4.86, 30.87], [-7.35, 2.53, 31.01], [-4.01, 1.13, 50.94], [-2.78, 2.34, 49.92], [-1.56, 1.12, 48.92], [-4.0, 1.12, 48.25], [-2.8, 4.77, 47.22], [-1.58, 1.11, 46.17], [-4.01, 1.11, 45.6], [-2.8, 2.33, 44.54], [-1.58, 1.11, 43.47], [-4.01, 1.11, 42.96], [-2.8, 4.76, 41.89], [-1.58, 1.11, 40.81], [-4.01, 1.11, 40.31], [-2.8, 2.33, 39.23], [-1.68, 0.98, 38.19], [-4.07, 1.16, 37.58], [-2.79, 4.77, 36.61], [-1.56, 1.2, 35.53], [-3.98, 1.02, 34.89], [-2.8, 2.32, 33.95], [-1.73, 1.17, 32.75], [-8.89, 1.13, 50.94], [-7.66, 2.34, 49.92], [-6.44, 1.12, 48.92], [-8.88, 1.12, 48.25], [-7.68, 4.77, 47.22], [-6.45, 1.11, 46.17], [-8.89, 1.11, 45.6], [-7.67, 2.33, 44.54], [-6.45, 1.11, 43.47], [-8.89, 1.11, 42.96], [-7.67, 4.76, 41.89], [-6.45, 1.11, 40.81], [-8.89, 1.11, 40.31], [-7.67, 2.33, 39.23], [-6.5, 1.05, 38.15], [-8.92, 1.25, 37.54], [-7.66, 4.78, 36.72], [-6.4, 0.77, 35.47], [-9.04, 1.71, 34.41], [-7.69, 2.44, 33.05], [-6.16, 0.81, 32.6], [-6.45, 3.57, 50.94], [-5.22, 4.78, 49.92], [-4.0, 3.56, 48.92], [-6.44, 3.56, 48.25], [-5.24, 2.33, 47.22], [-4.01, 3.55, 46.17], [-6.45, 3.55, 45.6], [-5.24, 4.77, 44.54], [-4.02, 3.55, 43.47], [-6.45, 3.55, 42.96], [-5.24, 2.33, 41.89], [-4.01, 3.55, 40.81], [-6.45, 3.55, 40.31], [-5.24, 4.77, 39.23], [-3.94, 3.64, 38.17], [-6.42, 3.45, 37.56], [-5.31, 2.19, 36.43], [-4.06, 3.49, 35.53], [-6.48, 3.15, 34.51], [-5.23, 4.6, 33.96], [-4.08, 3.35, 32.74], [-1.57, 3.57, 50.94], [-0.35, 4.78, 49.92], [-8.88, 3.56, 48.92], [-1.56, 3.56, 48.25], [-0.36, 2.33, 47.22], [-8.89, 3.55, 46.17], [-1.57, 3.55, 45.6], [-0.36, 4.77, 44.54], [-8.89, 3.55, 43.47], [-1.58, 3.55, 42.96], [-0.36, 2.33, 41.89], [-8.89, 3.55, 40.81], [-1.58, 3.55, 40.31], [-0.36, 4.77, 39.23], [-8.84, 3.62, 38.15], [-1.54, 3.46, 37.55], [-0.26, 2.5, 36.37], [-9.05, 4.06, 35.52], [-1.63, 3.67, 34.81], [-0.4, 0.14, 33.89], [-8.78, 4.21, 32.72]], "relaxed_positions_A": [[-0.31, 2.44, 6.73], [-2.96, 4.87, 6.66], [-2.41, 2.44, 6.73], [-2.73, 2.44, 9.03], [-9.69, 4.88, 8.9], [-7.14, 2.44, 9.17], [-4.94, 4.87, 9.22], [-0.03, 2.44, 11.41], [-2.43, 4.88, 11.47], [-2.43, 2.44, 11.53], [-4.86, 2.44, 11.58], [-7.33, 0.0, 11.51], [-7.33, 2.44, 11.47], [-2.44, 2.44, 13.93], [0.0, 0.0, 13.93], [-7.32, 2.44, 13.93], [-4.88, 0.0, 13.93], [0.0, 2.44, 16.37], [-2.44, 0.0, 16.37], [-2.44, 2.44, 16.37], [-4.88, 2.44, 16.37], [-7.32, 0.0, 16.37], [-7.32, 2.44, 16.37], [-2.44, 2.44, 18.8], [0.0, 0.0, 18.8], [-7.32, 2.44, 18.8], [-4.88, 0.0, 18.8], [0.0, 2.44, 21.24], [-2.44, 0.0, 21.24], [-2.44, 2.44, 21.24], [-4.88, 2.44, 21.24], [-7.32, 0.0, 21.24], [-7.32, 2.44, 21.24], [-2.44, 2.44, 23.68], [0.0, 0.0, 23.68], [-7.32, 2.44, 23.68], [-4.88, 0.0, 23.68], [-9.75, 2.44, 26.04], [-2.45, -0.0, 26.11], [-2.45, 2.43, 26.16], [-4.9, 2.43, 26.2], [-7.32, -0.0, 26.12], [-7.31, 2.44, 26.12], [-2.26, 2.44, 28.46], [-0.04, 0.0, 28.4], [-7.54, 2.45, 28.52], [-4.87, 4.82, 28.66], [-5.06, 2.23, 30.98], [-7.69, 4.85, 30.82], [-7.35, 2.54, 31.03], [-4.0, 1.13, 50.94], [-2.78, 2.34, 49.93], [-1.56, 1.13, 48.92], [-4.0, 1.13, 48.25], [-2.79, 4.77, 47.22], [-1.57, 1.11, 46.17], [-4.01, 1.11, 45.6], [-2.79, 2.33, 44.55], [-1.57, 1.11, 43.47], [-4.01, 1.11, 42.97], [-2.79, 4.77, 41.89], [-1.57, 1.11, 40.81], [-4.01, 1.11, 40.31], [-2.79, 2.33, 39.23], [-1.67, 0.99, 38.21], [-4.06, 1.18, 37.59], [-2.78, 4.78, 36.61], [-1.56, 1.19, 35.54], [-3.99, 1.03, 34.92], [-2.8, 2.31, 33.94], [-1.76, 1.13, 32.78], [-8.88, 1.13, 50.94], [-7.65, 2.34, 49.93], [-6.43, 1.13, 48.92], [-8.87, 1.13, 48.25], [-7.67, 4.77, 47.22], [-6.44, 1.11, 46.17], [-8.88, 1.11, 45.6], [-7.67, 2.33, 44.55], [-6.45, 1.11, 43.47], [-8.88, 1.11, 42.97], [-7.67, 4.77, 41.89], [-6.45, 1.11, 40.81], [-8.88, 1.11, 40.31], [-7.67, 2.33, 39.23], [-6.5, 1.05, 38.17], [-8.91, 1.27, 37.55], [-7.65, 4.78, 36.74], [-6.42, 0.78, 35.47], [-9.09, 1.77, 34.39], [-7.65, 2.4, 33.01], [-6.09, 0.87, 32.63], [-6.44, 3.57, 50.94], [-5.22, 4.78, 49.93], [-3.99, 3.56, 48.92], [-6.43, 3.56, 48.25], [-5.23, 2.33, 47.22], [-4.01, 3.55, 46.17], [-6.44, 3.55, 45.6], [-5.23, 4.77, 44.55], [-4.01, 3.55, 43.47], [-6.45, 3.55, 42.97], [-5.23, 2.33, 41.89], [-4.01, 3.55, 40.81], [-6.45, 3.55, 40.31], [-5.23, 4.77, 39.23], [-3.91, 3.66, 38.21], [-6.39, 3.45, 37.58], [-5.31, 2.19, 36.39], [-4.05, 3.5, 35.55], [-6.48, 3.17, 34.53], [-5.23, 4.59, 33.95], [-4.09, 3.33, 32.76], [-1.56, 3.57, 50.94], [-0.34, 4.78, 49.93], [-8.87, 3.56, 48.92], [-1.56, 3.56, 48.25], [-0.35, 2.33, 47.22], [-8.88, 3.55, 46.17], [-1.57, 3.55, 45.6], [-0.35, 4.77, 44.55], [-8.89, 3.55, 43.47], [-1.57, 3.55, 42.97], [-0.35, 2.33, 41.89], [-8.88, 3.55, 40.81], [-1.57, 3.55, 40.31], [-0.35, 4.77, 39.23], [-8.81, 3.65, 38.19], [-1.51, 3.47, 37.56], [-0.25, 2.5, 36.33], [-9.06, 4.11, 35.55], [-1.62, 3.66, 34.8], [-0.37, 0.14, 33.88], [-8.67, 4.28, 32.77]], "largest_force_eV_per_A": 0.021}, "notes_on_the_results": {"warnings": ["Ca₃BiN's bare levels, and so the dipole, are those of its partly filled plane, and may be far from a real surface's. So may the line-up, where the crystals hardly bond.", "In the slab of ZrO₂, the elements' potentials have shifted from the bulk's by amounts that differ by 0.56 eV, and their mean places its edges.", "The comparison with measurements had no search of the whole zone, and took every spin–orbit shift from r²SCAN, so it doesn't test how the edges of Ca₃BiN are found here."]}, "run_times": ["structure search with the learned potential PET-MAD and D3 (134 atoms): 281 s on 16 vCPUs (AMD EPYC).", "r²SCAN+rVV10 potentials and edges of a bulk crystal in our DFT code, 2 runs (5 to 6 atoms): 4 to 5 s each on 16 vCPUs (AMD EPYC).", "HSE06 band edges of a bulk crystal in our DFT code, 2 runs (5 to 6 atoms): 6 to 7 s each on 16 vCPUs (AMD EPYC).", "r²SCAN+rVV10 relaxation of a slab in our DFT code, 5 runs (50 to 134 atoms): 44 to 514 s each on 16 vCPUs (AMD EPYC).", "r²SCAN+rVV10 single point of a slab in our DFT code, 5 runs (50 to 134 atoms): 22 to 114 s each on 16 vCPUs (AMD EPYC, Intel Xeon).", "HSE06 band edges of Ca₃BiN, at listed points and over the zone, in our DFT code (5 atoms): 8 s on 16 vCPUs (AMD EPYC).", "HSE06 band edges of Ca₃BiN over the zone, without and with spin–orbit coupling, each started from r²SCAN, in our DFT code (5 atoms): 58 s on 16 vCPUs (Intel Xeon).", "HSE06 band edges of ZrO₂, at listed points and over the zone, in our DFT code (6 atoms): 6 s on 16 vCPUs (Intel Xeon)."]}